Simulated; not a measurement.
{"property": "wetting of a surface by a metal: the energies of its first pseudomorphic layers", "metal": "Mo", "substrate": "Au(111)", "series": ["Whole layers on Au(111), by the metal", "Whole layers of Mo, by the substrate"], "slab": "The slab was cut from the bulk crystal, and its lowest 2 atoms are held. Its cell has 8 atoms.", "method": "Plane-wave PAW DFT, with a dipole correction, a 17×17 k-mesh and 0.15 eV of Gaussian smearing, from which the energies are extrapolated to none. r²SCAN+rVV10 (cutoff 450 eV) chose the structures. PBEsol (420 eV), rev-vdW-DF2 (420 eV) and RPBE (420 eV) relaxed those again wherever they give a value, with no wider search. Each of these has its own lattice constant. In the DFT code each final energy had a search for lower electronic states with collinear spins, which doesn't try every magnetic order. There is no spin–orbit, zero-point or thermal term, and no vibrations were calculated. The free atom is in each method's lowest state, which needn't be the real atom's.", "search": "Each layer has one atom in the face's smallest cell. It was relaxed from each deep hollow of the best stack so far. Each method then relaxed the best again from a shifted start with no symmetry, while the other places may be saddles. The buried layer began as the first, with its atom and the substrate's top one swapped. The face's smallest cell allows nothing with a longer period, such as a slightly denser or looser layer, a dislocation, a ripple, or an alloy or antiferromagnetic order within a layer, any of which could lie lower. The clean face is unreconstructed too, which favours wetting where the real one reconstructs.", "definitions": "A layer's energy is the best stack's with it less the best without it, for each atom, over the unstrained bulk metal. If the first is negative, a whole layer is lower than large islands on this bare surface, so the metal wets it in equilibrium. If it's positive, this pseudomorphic layer alone doesn't wet.", "known_errors": "This method missed our own mark against measurements. In r²SCAN+rVV10 the first layer's sign gave the observed growth in 29 of 35 pairs, and wrongly said 'wets' in 1 and 'does not wet' in 5, while guessing that metals alone are wetted gets 29. Most of the latter misses are cobalt's. Real growth needn't be in equilibrium, and no nitride or carbide was among those pairs. On twelve of their own faces, metals' layers, which should be zero, were within 0.04 eV of it (about 1% of their cohesive energies). The smallest cell can hold a layer that isn't stable. Growing a stack layer by layer can miss a lower one. ", "layers'_energies_over_the_bulk_metal_eV": {"layer 1": {"r²SCAN+rVV10": 1.64, "PBEsol": 1.54, "rev-vdW-DF2": 1.58, "RPBE": 1.69}, "layer 2": {"r²SCAN+rVV10": -0.21, "PBEsol": -0.16, "rev-vdW-DF2": -0.23, "RPBE": -0.36}, "layer 3": {"r²SCAN+rVV10": 0.47, "PBEsol": 0.42, "rev-vdW-DF2": 0.46, "RPBE": 0.52}}, "agreement_on_the_sign": {"layer 1": "all 4 methods agree", "layer 2": "all 4 methods agree", "layer 3": "all 4 methods agree"}, "first_layer's_change_of_the_surface_energy_J_per_m2": {"r²SCAN+rVV10": 3.61, "PBEsol": 3.42, "rev-vdW-DF2": 3.42, "RPBE": 3.54}, "first_layer's_binding_against_free_atoms_eV": {"r²SCAN+rVV10": 4.35, "PBEsol": 5.58, "rev-vdW-DF2": 5.18, "RPBE": 3.96}, "first_layer_buried_under_the_substrate's_top_layer_over_lying_on_it_eV": {"r²SCAN+rVV10": -0.79, "PBEsol": -0.82, "rev-vdW-DF2": -0.83, "RPBE": -0.87}, "free_atom's_unpaired_electrons": {"r²SCAN+rVV10": 6.0, "PBEsol": 6.0, "rev-vdW-DF2": 6.0, "RPBE": 6.0}, "bulk_metal_cohesive_energy_eV": {"r²SCAN+rVV10": 5.99, "PBEsol": 7.12, "rev-vdW-DF2": 6.76, "RPBE": 5.65}, "in_r²SCAN+rVV10": {"surface_cell_ang": [[2.9, 0.0], [1.45, 2.511]], "bulk_metal": "bcc, with a = 3.143 Å", "principal_strains_of_the_layers_percent": {"against its own bcc (110)": [13.0, -7.8], "against fcc (111) at the same volume per atom": [3.5, 3.5]}, "clean_slab": {"work_function_eV": 5.26}, "with 1 layer": {"neighbours_beneath_from_the_first_layer_up": ["3 Au at 2.79 Å, and straight above Au at a depth of 7.00 Å"], "top_layer's_other_places_over_this_one_eV": {"3 Au at 2.80 Å, and straight above Au at a depth of 4.65 Å": 0.02}, "bader_charges_from_the_first_layer_up_e": [0.31], "Hirshfeld_moments_from_the_first_layer_up_muB": [0.0], "top_layer's_d_band_centre_within_-10_to_8_eV_of_the_Fermi_level_eV": -0.12, "work_function_eV": 5.46, "atoms_ang": ["Au 1.450 0.837 2.000", "Au 2.900 1.674 4.368", "Au 0.000 0.000 6.729", "Au 1.450 0.836 9.103", "Au 2.900 1.673 11.475", "Au 0.000 -0.001 13.851", "Au 1.450 0.837 16.230", "Au 2.900 1.674 18.614", "Mo 4.349 2.510 20.848"]}, "with 2 layers": {"neighbours_beneath_from_the_first_layer_up": ["1 Au at 2.82 Å and 2 Au at 2.90 Å, and straight above Au at a depth of 7.11 Å", "2 Mo at 2.43 Å"], "bader_charges_from_the_first_layer_up_e": [0.33, -0.03], "Hirshfeld_moments_from_the_first_layer_up_muB": [0.0, 0.0], "top_layer's_d_band_centre_within_-10_to_8_eV_of_the_Fermi_level_eV": -0.12, "work_function_eV": 4.22, "atoms_ang": ["Au 1.450 0.837 2.000", "Au 2.900 1.674 4.368", "Au -0.002 -0.007 6.730", "Au 1.448 0.822 9.106", "Au 2.896 1.652 11.479", "Au -0.002 -0.027 13.854", "Au 1.446 0.806 16.232", "Au 2.901 1.645 18.623", "Mo 4.274 2.438 20.960", "Mo 6.460 3.700 22.906"]}, "with 3 layers": {"neighbours_beneath_from_the_first_layer_up": ["1 Au at 2.82 Å, 1 Au at 2.83 Å and 1 Au at 2.84 Å, and straight above Au at a depth of 7.05 Å", "2 Mo at 2.62 Å", "2 Mo at 2.52 Å"], "bader_charges_from_the_first_layer_up_e": [0.3, 0.06, -0.05], "Hirshfeld_moments_from_the_first_layer_up_muB": [0.0, 0.0, 0.0], "top_layer's_d_band_centre_within_-10_to_8_eV_of_the_Fermi_level_eV": -0.14, "work_function_eV": 4.54, "atoms_ang": ["Au 1.450 0.837 2.000", "Au 2.900 1.674 4.368", "Au -0.005 0.001 6.730", "Au 1.439 0.838 9.105", "Au 2.882 1.675 11.478", "Au -0.022 0.002 13.854", "Au 1.422 0.838 16.235", "Au 2.877 1.680 18.619", "Mo 4.313 2.509 20.901", "Mo 6.580 3.819 23.084", "Mo 8.821 5.112 25.140"]}, "with the buried layer": {"top_atoms_ang": ["Au 0.000 0.003 13.864", "Au 1.449 0.842 16.240", "Mo 2.898 1.679 18.469", "Au 5.798 3.353 20.730"]}}, "run_times": ["r²SCAN+rVV10 relaxation of a bulk metal in the DFT code, 2 runs (1 atoms): 8 to 9 s each on 8 vCPUs (AMD EPYC).", "r²SCAN+rVV10 relaxation of a clean slab (8 atoms): 70 s on 16 vCPUs (AMD EPYC).", "r²SCAN+rVV10 relaxation of whole layers, with the search for lower states, in the DFT code, 7 runs (9 to 11 atoms): 137 to 426 s each on 8 vCPUs (AMD EPYC).", "r²SCAN+rVV10 relaxation of whole layers from a shifted start, with no symmetry, in the DFT code, 4 runs (9 to 11 atoms): 64 to 130 s each on 8 vCPUs (AMD EPYC).", "PBEsol relaxation of a bulk metal in the DFT code, 2 runs (1 atoms): 7 s each on 8 vCPUs (AMD EPYC).", "PBEsol relaxation of a clean slab (8 atoms): 6 s on 16 vCPUs (AMD EPYC).", "PBEsol relaxation of whole layers, with the search for lower states, in the DFT code, 4 runs (9 to 11 atoms): 86 to 202 s each on 8 vCPUs (AMD EPYC).", "PBEsol relaxation of whole layers from a shifted start, with no symmetry, in the DFT code, 4 runs (9 to 11 atoms): 33 to 95 s each on 8 vCPUs (AMD EPYC).", "rev-vdW-DF2 relaxation of a bulk metal in the DFT code, 2 runs (1 atoms): 7 s each on 8 vCPUs (AMD EPYC).", "rev-vdW-DF2 relaxation of a clean slab (8 atoms): 6 s on 16 vCPUs (AMD EPYC).", "rev-vdW-DF2 relaxation of whole layers, with the search for lower states, in the DFT code, 4 runs (9 to 11 atoms): 89 to 158 s each on 8 vCPUs (AMD EPYC).", "rev-vdW-DF2 relaxation of whole layers from a shifted start, with no symmetry, in the DFT code, 4 runs (9 to 11 atoms): 36 to 89 s each on 8 vCPUs (AMD EPYC).", "RPBE relaxation of a bulk metal in the DFT code, 2 runs (1 atoms): 7 s each on 8 vCPUs (AMD EPYC).", "RPBE relaxation of a clean slab (8 atoms): 7 s on 16 vCPUs (AMD EPYC).", "RPBE relaxation of whole layers, with the search for lower states, in the DFT code, 4 runs (9 to 11 atoms): 64 to 196 s each on 8 vCPUs (AMD EPYC).", "RPBE relaxation of whole layers from a shifted start, with no symmetry, in the DFT code, 4 runs (9 to 11 atoms): 40 to 146 s each on 8 vCPUs (AMD EPYC).", "r²SCAN+rVV10 single point of a clean slab, with the search for lower states, in the DFT code (8 atoms): 63 s on 16 vCPUs (AMD EPYC).", "r²SCAN+rVV10 states of a free atom in the DFT code (1 atoms): 25 s on 8 vCPUs (AMD EPYC).", "PBEsol single point of a clean slab, with the search for lower states, in the DFT code (8 atoms): 35 s on 16 vCPUs (AMD EPYC).", "PBEsol states of a free atom in the DFT code (1 atoms): 10 s on 8 vCPUs (AMD EPYC).", "rev-vdW-DF2 single point of a clean slab, with the search for lower states, in the DFT code (8 atoms): 36 s on 16 vCPUs (AMD EPYC).", "rev-vdW-DF2 states of a free atom in the DFT code (1 atoms): 18 s on 8 vCPUs (AMD EPYC).", "RPBE single point of a clean slab, with the search for lower states, in the DFT code (8 atoms): 32 s on 16 vCPUs (AMD EPYC).", "RPBE states of a free atom in the DFT code (1 atoms): 9 s on 8 vCPUs (AMD EPYC)."]}